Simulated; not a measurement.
{"series": "Adsorption of SiMe3(NMe2) on bare oxides, beyond DFT", "what_changes": "the oxide", "about": "These values are gathered from the members' own records, and the series may have further members that aren't given here. A pair of members is compared in the methods that have both. The methods disagree on it if two put it in opposite orders, each by more than any stated margin, and it's otherwise too close to tell if one is within that margin. Signs are counted likewise. A percentage is null where the mean size is within the margin. Agreement between methods doesn't show that they're right.", "quantities": [{"quantity": "adsorption energy, in eV", "methods_and_checks": ["Plane-wave PAW DFT, with one adsorbate in a periodic slab's cell. A learned potential proposed the poses, r²SCAN+rVV10 relaxed the best, and the other functionals took its lowest structure, which they relaxed again on metals and left as it was elsewhere, so another form may be lower in them. Each value is for the lowest structure found in which the adsorbate stays whole, counted from the clean slab and the free adsorbate, and is negative for binding. A member that reacted in every start, or in effect in its lowest structure, is missing. Reactions weren't searched for and no barrier was calculated, so a member with no remark on a lower product may be only metastable too. Members can also differ in their cell, as each one's coverage shows, and unlike surfaces in their slab's thickness and in how fully they're ended. The methods beyond DFT are single points on r²SCAN+rVV10's structures. The RPA takes the whole slab and PBEsol's orbitals, and rSE adds renormalised single excitations. A CCSD(T)-corrected value is RPA+rSE's on the slab, or failing that r²SCAN+rVV10's, plus CCSD(T)'s difference from it on a capped cluster."], "members": [{"member": "bare α-Al₂O₃(0001)", "note": "0.7 per nm²; N bonded to the surface's Al at 1.99 Å; in r²SCAN+rVV10 its class is unchecked against measurements; in RPA+rSE its class is unchecked against measurements", "RPA+rSE": -2.3, "RPA": -2.08, "r²SCAN+rVV10": -2.36, "rev-vdW-DF2": -2.15, "RPBE-D3": -2.26, "HSE06-D3": -2.55, "ωB97M-V": -2.45}, {"member": "bare α-quartz SiO₂(0001), closed by siloxane bridges", "note": "0.7 per nm²; no bond to the surface; in r²SCAN+rVV10 its class is unchecked against measurements; in CCSD(T) its class is unchecked against measurements", "CCSD(T)-corrected": -0.43, "RPA+rSE": -0.46, "RPA": -0.35, "r²SCAN+rVV10": -0.52, "rev-vdW-DF2": -0.47, "RPBE-D3": -0.54, "HSE06-D3": -0.62, "ωB97M-V": -0.59}, {"member": "bare anatase TiO₂(101)", "note": "0.9 per nm²; N bonded to the surface's Ti at 2.39 Å; in r²SCAN+rVV10 its class is unchecked against measurements; in RPA+rSE its class is unchecked against measurements", "RPA+rSE": -1.5, "RPA": -1.04, "r²SCAN+rVV10": -1.25, "rev-vdW-DF2": -1.02, "RPBE-D3": -1.19, "HSE06-D3": -1.37, "ωB97M-V": -1.32}, {"member": "bare monoclinic ZrO₂(-111)", "note": "0.8 per nm²; N bonded to the surface's Zr at 2.56 Å; in r²SCAN+rVV10 its class is unchecked against measurements; in RPA+rSE its class is unchecked against measurements", "RPA+rSE": -1.38, "RPA": -1.13, "r²SCAN+rVV10": -1.34, "rev-vdW-DF2": -1.12, "RPBE-D3": -1.17, "HSE06-D3": -1.48, "ωB97M-V": -1.46}, {"member": "bare monoclinic HfO₂(-111)", "note": "0.8 per nm²; N bonded to the surface's Hf at 2.51 Å; in r²SCAN+rVV10 its class is unchecked against measurements; in RPA+rSE its class is unchecked against measurements", "RPA+rSE": -1.45, "RPA": -1.18, "r²SCAN+rVV10": -1.42, "rev-vdW-DF2": -1.16, "RPBE-D3": -1.19, "HSE06-D3": -1.51, "ωB97M-V": -1.52}], "agreement": {"margin": 0.05, "all methods": {"on_each_member's_sign": {"agree": 5, "disagree": 0}, "on_each_pair's_order": {"agree": 7, "disagree": 1, "too_close_to_tell": 2}}, "RPA against RPA+rSE": {"on_each_member's_sign": {"agree": 5, "disagree": 0}, "on_each_pair's_order": {"agree": 7, "disagree": 1, "too_close_to_tell": 2}, "mean_difference": 0.262, "mean_absolute_difference_as_percent_of_the_mean_size": 18.5, "mean_absolute_difference_in_changes_between_members_as_percent_of_their_mean_size": 19.7}, "r²SCAN+rVV10 against RPA+rSE": {"on_each_member's_sign": {"agree": 5, "disagree": 0}, "on_each_pair's_order": {"agree": 8, "disagree": 1, "too_close_to_tell": 1}, "mean_difference": 0.04, "mean_absolute_difference_as_percent_of_the_mean_size": 6.2, "mean_absolute_difference_in_changes_between_members_as_percent_of_their_mean_size": 18.9}, "rev-vdW-DF2 against RPA+rSE": {"on_each_member's_sign": {"agree": 5, "disagree": 0}, "on_each_pair's_order": {"agree": 7, "disagree": 1, "too_close_to_tell": 2}, "mean_difference": 0.234, "mean_absolute_difference_as_percent_of_the_mean_size": 16.8, "mean_absolute_difference_in_changes_between_members_as_percent_of_their_mean_size": 29.5}, "RPBE-D3 against RPA+rSE": {"on_each_member's_sign": {"agree": 5, "disagree": 0}, "on_each_pair's_order": {"agree": 7, "disagree": 0, "too_close_to_tell": 3}, "mean_difference": 0.148, "mean_absolute_difference_as_percent_of_the_mean_size": 12.7, "mean_absolute_difference_in_changes_between_members_as_percent_of_their_mean_size": 26.3}, "HSE06-D3 against RPA+rSE": {"on_each_member's_sign": {"agree": 5, "disagree": 0}, "on_each_pair's_order": {"agree": 7, "disagree": 1, "too_close_to_tell": 2}, "mean_difference": -0.088, "mean_absolute_difference_as_percent_of_the_mean_size": 9.9, "mean_absolute_difference_in_changes_between_members_as_percent_of_their_mean_size": 22.6}, "ωB97M-V against RPA+rSE": {"on_each_member's_sign": {"agree": 5, "disagree": 0}, "on_each_pair's_order": {"agree": 8, "disagree": 1, "too_close_to_tell": 1}, "mean_difference": -0.05, "mean_absolute_difference_as_percent_of_the_mean_size": 8.6, "mean_absolute_difference_in_changes_between_members_as_percent_of_their_mean_size": 18.9}}}]}